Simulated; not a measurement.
{"formula": "Tl6PoO12", "space_group": "R-3", "property": "orbital make-up of the electronic states", "method": {"name": "r²SCAN, with Löwdin's projections of the states", "program": "our DFT code", "known_error": "In our tests on 61 crystals, our DFT code and VASP agreed within 0.05 eV on a centre and 1 point on a share nine times in ten, but another choice of orbitals often changes a share by 10 to 60% of itself, and typically moves a centre by 0.1 eV, or by 0.3 for an early metal's d and 0.7 for a metal's p."}, "notes": ["Our DFT code projects the states on free atoms' orbitals, made orthogonal by Löwdin's method, and our own script averages over energy, so counts and shares are approximate.", "A shell's centre is the mean energy of the middle 80% of its filled states, over all its element's atoms, and its marks are the means around their 10% and 90% points. Its count includes its share of the bonds, so a formally empty shell has one too.", "What a shell has below the lowest energy that is counted, as in the 2s bands of N, O and F, is left out, so its count can be short.", "Energies are from the Fermi level, and states are counted down to −12 eV, or −17 for Tl 6s. A shell may have gaps between its marks, so its centre is a mean and needn't be a level. Weight in a distant band can pull a mark far out, and the centre too.", "Densities of states are of both spins, and are converged to about 5%, except beside narrow peaks and in dips. Those at the Fermi level are averaged over about 0.1 eV, so beside a steep edge they take in its tail.", "The rest of the states lies in shells that aren't named, such as most elements' outer s, or in no orbital, as between the atoms.", "These states are calculated without spin–orbit coupling, which would split Po 6p and Tl 6p.", "The remaining notes are on the crystal's structure and ground state.", "Nearly all the compounds of Po from which the hull is built are copies of like elements' compounds, so a missing competing phase is likelier than usual."], "caution": "Some of these results are doubtful; see the notes after them.", "values": {"filled_shells": {"Tl 6s": {"electrons_per_atom": 0.8, "centre_eV": -5.01, "lower_mark_eV": -5.9, "upper_mark_eV": -3.3}, "Tl 6p": {"electrons_per_atom": 0.7, "centre_eV": -2.68, "lower_mark_eV": -5.6, "upper_mark_eV": -1.3}, "Po 6p": {"electrons_per_atom": 1.4, "centre_eV": -4.38, "lower_mark_eV": -6.2, "upper_mark_eV": -2.7}, "O 2p": {"electrons_per_atom": 4.9, "centre_eV": -2.0, "lower_mark_eV": -5.7, "upper_mark_eV": -0.3}}, "states_at_the_fermi_level_per_eV_per_atom": 0.03, "mean_states_per_eV_per_atom_in_ranges_from_the_fermi_level": {"−1.5 to 0 eV": 1.01, "−0.3 to 0 eV": 0.89, "0 to 0.3 eV": 0.005, "0 to 1.5 eV": 0.016}, "shares_at_the_fermi_level_percent": {"O 2p": 90, "Tl 6s": 2, "the rest": 8}, "states_at_the_fermi_level_per_eV_per_atom_of_its_element": {"Tl 6s": 0.001, "Tl 6p": 0.0, "Po 6p": 0.0, "O 2p": 0.043}}, "structure": {"cell": {"a": 9.834, "c": 9.528}, "sites": [["Tl", "18f", 0.0403, 0.2549, 0.6476], ["Po", "3a", 0, 0, 0], ["O", "18f", 0.0218, 0.222, 0.3972], ["O", "18f", 0.0343, 0.1906, 0.8845]], "relaxed_in": "r²SCAN", "starting_structure": "a guess, made by putting other elements into another crystal's structure, with its cell estimated from like compounds, by learned potentials and a fit to DFT's volumes"}, "ground_state": {"method": "r²SCAN", "program": "our DFT code", "energy_above_hull_meV_per_atom": 13, "magnetic_order": "none"}, "notes_on_the_results": {"notes": ["Averaged over about 0.1 eV, the curve that gives the ranges' means has 0.147 at its own Fermi level, so the figures at the Fermi level depend much on how the states are smeared and sampled.", "Within 1.5 eV of the Fermi level the density of states, per eV and atom and averaged over about 0.1 eV, is highest (1.44) at −0.35 eV. It stays above half of that from −0.97 to −0.12 eV. Within 1.5 eV of the Fermi level it is lowest (0.006) at +0.20 eV.", "The remaining notes are on the crystal's structure and ground state.", "The ground state's bands, in r²SCAN, touch or overlap only slightly, and that functional can close a real gap."]}, "run_times": {"this_property": ["Our DFT code, r²SCAN single point with density of states (19 atoms, 6×6×6 k-mesh, 11×11×11 k-mesh for the density of states): 20 s on 16 vCPUs (AMD EPYC)."]}}